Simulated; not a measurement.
{"material": "amorphous Si₉₁Ti₉ oxide", "family": "silicate, aluminate and oxynitride glasses", "design": {"Al": 0, "Mg": 0, "Sr": 0, "La": 0, "Y": 0, "Sc": 0, "Ta": 0, "Ti": 9, "nitrogen": 0}, "nominal_atomic_percent": {"Si": 30.33, "Ti": 3.0, "O": 66.67}, "method": "One small cell of this glass, which a learned potential quenched from the melt. r²SCAN in the DFT code relaxed the atoms without spin, in a cell whose volume the potential had set, and HSE06 was run on the result. A gap lies between a cell's highest filled and lowest empty levels at Γ, so tail and defect states count. The formation energy is from the elements' crystals and O₂ and N₂ molecules, with no correction. The quench is many orders of magnitude faster than any real melt's, and the glass has no hydrogen or pores, so a deposited film may be denser or lighter. This composition may crystallise or unmix when it is really melted.", "check_against_measurements": "None of these values has been checked against measurements.", "atoms_in_the_cell": {"O": 54, "Si": 24, "Ti": 3}, "shows_crystalline_order": false, "formation_energy_ev_per_atom": -2.964, "r2scan_gap_ev": 4.434, "hse06_gap_ev": 5.814, "relaxation": {"converged": true, "steps": 4, "energy_change_ev": -0.059, "largest_force_left_ev_per_angstrom": 0.036}, "structure_from_the_learned_potential": {"cubic_cell_side_angstrom": 10.748, "positions_angstrom": {"O": [[4.498, 4.416, 3.365], [1.968, 5.054, 3.313], [8.519, 4.612, 6.394], [10.61, 5.126, 0.851], [9.014, 2.234, 7.522], [2.91, 6.787, 7.796], [3.332, 5.545, 5.451], [6.952, 2.529, 5.876], [4.852, 3.939, 10.007], [1.873, 6.939, 1.205], [2.344, 8.866, 10.212], [0.1, 8.986, 5.224], [10.424, 4.804, 4.587], [2.909, 8.84, 5.441], [8.927, 1.906, 1.765], [9.719, 8.442, 3.008], [4.038, 9.328, 7.771], [0.35, 2.858, 2.961], [5.994, 8.809, 3.184], [1.279, 3.875, 8.33], [1.167, 9.383, 1.77], [9.214, 6.921, 5.245], [6.891, 0.456, 4.015], [8.327, 6.412, 0.33], [4.101, 6.886, 3.259], [9.645, 4.958, 9.175], [1.292, 9.247, 7.472], [4.833, 5.019, 7.575], [0.738, 1.348, 8.274], [1.63, 3.179, 5.172], [5.501, 9.763, 5.576], [8.873, 2.154, 4.261], [9.462, 9.848, 0.798], [6.287, 6.093, 9.501], [10.392, 0.264, 3.058], [5.844, 7.151, 1.166], [8.187, 3.835, 0.27], [7.498, 1.051, 10.565], [3.949, 1.928, 4.079], [1.691, 0.344, 5.473], [9.25, 10.621, 8.767], [2.511, 4.527, 0.477], [2.761, 2.313, 9.891], [9.829, 2.098, 10.045], [3.041, 2.109, 7.271], [7.22, 8.596, 10.13], [0.055, 5.823, 7.036], [1.134, 6.153, 9.575], [4.177, 2.668, 1.462], [6.912, 3.707, 8.293], [4.976, 7.35, 6.287], [6.352, 2.739, 3.219], [8.061, 9.136, 4.929], [3.777, 8.793, 1.634]], "Si": [[3.584, 3.357, 0.098], [9.875, 1.793, 3.035], [0.365, 5.193, 8.488], [1.465, 9.538, 5.874], [5.741, 4.684, 8.873], [4.951, 7.897, 2.316], [4.006, 6.137, 6.786], [7.249, 1.99, 4.356], [3.453, 5.524, 3.836], [1.969, 2.404, 8.464], [9.895, 1.369, 8.584], [4.362, 8.858, 6.24], [4.739, 2.879, 2.993], [6.892, 7.073, 10.66], [0.911, 3.998, 3.978], [9.73, 5.527, 5.832], [10.373, 9.664, 2.146], [9.2, 5.089, 10.742], [9.469, 8.376, 4.621], [2.292, 8.5, 1.043], [1.354, 5.655, 0.39], [6.627, 9.679, 4.408], [8.532, 2.245, 0.269], [7.851, 3.272, 7.032]], "Ti": [[8.258, 10.124, 10.228], [2.733, 1.82, 5.485], [2.575, 8.476, 8.469]]}}, "structure_relaxed_by_dft": {"cubic_cell_side_angstrom": 10.748, "positions_angstrom": {"O": [[4.531, 4.41, 3.368], [1.991, 5.032, 3.327], [8.53, 4.608, 6.387], [10.617, 5.11, 0.824], [9.022, 2.24, 7.52], [2.916, 6.806, 7.766], [3.346, 5.518, 5.456], [6.958, 2.538, 5.867], [4.854, 3.94, 9.998], [1.851, 6.939, 1.197], [2.346, 8.862, 10.215], [0.069, 9.01, 5.226], [10.425, 4.795, 4.574], [2.877, 8.831, 5.452], [8.973, 1.917, 1.734], [9.683, 8.473, 3.014], [3.987, 9.309, 7.774], [0.374, 2.856, 2.965], [5.961, 8.812, 3.216], [1.273, 3.87, 8.334], [1.162, 9.374, 1.786], [9.222, 6.914, 5.238], [6.912, 0.438, 4.064], [8.341, 6.415, 0.334], [4.106, 6.876, 3.269], [9.643, 4.962, 9.166], [1.255, 9.252, 7.474], [4.841, 5.023, 7.578], [0.75, 1.345, 8.259], [1.625, 3.181, 5.194], [5.454, 9.787, 5.597], [8.869, 2.176, 4.23], [9.472, 9.866, 0.802], [6.289, 6.094, 9.518], [10.393, 0.274, 3.065], [5.862, 7.171, 1.177], [8.182, 3.835, 0.267], [7.529, 1.042, 10.566], [3.944, 1.937, 4.091], [1.683, 0.35, 5.482], [9.266, 10.628, 8.763], [2.523, 4.535, 0.46], [2.764, 2.314, 9.886], [9.84, 2.122, 10.024], [3.051, 2.137, 7.263], [7.235, 8.599, 10.135], [0.071, 5.809, 7.021], [1.128, 6.156, 9.561], [4.175, 2.669, 1.462], [6.925, 3.718, 8.29], [4.972, 7.355, 6.268], [6.346, 2.692, 3.207], [8.02, 9.09, 4.962], [3.769, 8.775, 1.64]], "Si": [[3.59, 3.356, 0.093], [9.885, 1.808, 3.024], [0.36, 5.19, 8.482], [1.443, 9.545, 5.881], [5.75, 4.691, 8.875], [4.952, 7.895, 2.326], [4.016, 6.142, 6.782], [7.255, 1.981, 4.357], [3.477, 5.505, 3.842], [1.976, 2.408, 8.458], [9.908, 1.379, 8.581], [4.33, 8.846, 6.245], [4.737, 2.864, 2.998], [6.908, 7.082, 10.667], [0.922, 3.994, 3.983], [9.74, 5.518, 5.832], [10.368, 9.676, 2.154], [9.196, 5.084, 10.731], [9.443, 8.382, 4.625], [2.288, 8.496, 1.036], [1.355, 5.653, 0.369], [6.596, 9.669, 4.448], [8.55, 2.251, 0.249], [7.857, 3.274, 7.027]], "Ti": [[8.281, 10.128, 10.225], [2.727, 1.825, 5.491], [2.533, 8.462, 8.466]]}}, "run_times": ["a learned potential's quench at 7 K/ps in LAMMPS, 4 melts to a run, 4 runs (399 atoms): 3,590 to 3,691 s each on 4 vCPUs (AMD EPYC).", "a learned potential's quench of 6 small cells in LAMMPS (81 atoms): 178 s on 4 vCPUs (AMD EPYC).", "r²SCAN relaxation, 6 runs (81 atoms): 25 to 143 s each on 16 vCPUs (AMD EPYC, Intel Xeon).", "r²SCAN single point, 6 runs (81 atoms): 7 to 16 s each on 16 vCPUs (AMD EPYC, Intel Xeon).", "HSE06 single point, 6 runs (81 atoms): 17 to 25 s each on 16 vCPUs (AMD EPYC, Intel Xeon)."]}